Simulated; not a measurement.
{"series": "O replaced by S (4/3 for each (1×1) cell), on bare (-111) faces of the class: oxide", "what_changes": "the material, and with it the slab's cell and thickness", "about": "These values are gathered from the members' own records, and the series may have further members that aren't given here. A pair of members is compared in the methods that have both. The methods disagree on it if two put it in opposite orders, each by more than any stated margin, and it's otherwise too close to tell if one is within that margin. Signs are counted likewise. A percentage is null where the mean size is within the margin. Agreement between methods doesn't show that they're right.", "quantities": [{"quantity": "the mean energy of O(surface) + H₂S(g) → S(surface) + H₂O(g), in eV", "methods_and_checks": ["r²SCAN+rVV10, on the lowest structures that a search on learned potentials and DFT's relaxations found. A mean or a change counts from the starting surface. RPBE, rev-vdW-DF2 and HSE06 are single points on the r²SCAN+rVV10 structures and lattice, and of those only rev-vdW-DF2 has dispersion. The cell keeps the untreated lattice, so a modified layer can be strained. Energies have no zero-point, thermal or spin–orbit terms, and none is a barrier. These values haven't been checked against measurements."], "members": [{"member": "bare monoclinic HfO₂(-111), at 3.1 per nm²", "note": "The added atoms lie on the surface, and break none of its back bonds.", "r²SCAN+rVV10": -0.16, "RPBE": 0.03, "rev-vdW-DF2": -0.06, "HSE06": -0.19}, {"member": "bare monoclinic ZrO₂(-111), at 3.0 per nm²", "note": "The added atoms lie on the surface, and break none of its back bonds.", "r²SCAN+rVV10": -0.17, "RPBE": 0.0, "rev-vdW-DF2": -0.08, "HSE06": -0.23}], "agreement": {"margin": 0.03, "all methods": {"on_each_member's_sign": {"agree": 0, "disagree": 0, "too_close_to_tell": 2}, "on_each_pair's_order": {"agree": 0, "disagree": 0, "too_close_to_tell": 1}}, "RPBE against r²SCAN+rVV10": {"on_each_member's_sign": {"agree": 0, "disagree": 0, "too_close_to_tell": 2}, "on_each_pair's_order": {"agree": 0, "disagree": 0, "too_close_to_tell": 1}, "mean_difference": 0.18, "mean_absolute_difference_as_percent_of_the_mean_size": 109.1, "mean_absolute_difference_in_changes_between_members_as_percent_of_their_mean_size": null}, "rev-vdW-DF2 against r²SCAN+rVV10": {"on_each_member's_sign": {"agree": 2, "disagree": 0}, "on_each_pair's_order": {"agree": 0, "disagree": 0, "too_close_to_tell": 1}, "mean_difference": 0.095, "mean_absolute_difference_as_percent_of_the_mean_size": 57.6, "mean_absolute_difference_in_changes_between_members_as_percent_of_their_mean_size": null}, "HSE06 against r²SCAN+rVV10": {"on_each_member's_sign": {"agree": 2, "disagree": 0}, "on_each_pair's_order": {"agree": 0, "disagree": 0, "too_close_to_tell": 1}, "mean_difference": -0.045, "mean_absolute_difference_as_percent_of_the_mean_size": 27.3, "mean_absolute_difference_in_changes_between_members_as_percent_of_their_mean_size": null}}}, {"quantity": "the rise of the vacuum level over the slab's inside, in eV", "methods_and_checks": ["r²SCAN+rVV10, on the lowest structures that a search on learned potentials and DFT's relaxations found. A mean or a change counts from the starting surface. RPBE, rev-vdW-DF2 and HSE06 are single points on the r²SCAN+rVV10 structures and lattice, and of those only rev-vdW-DF2 has dispersion. The cell keeps the untreated lattice, so a modified layer can be strained. Energies have no zero-point, thermal or spin–orbit terms, and none is a barrier. These values haven't been checked against measurements."], "members": [{"member": "bare monoclinic HfO₂(-111), at 3.1 per nm²", "r²SCAN+rVV10": 0.92, "RPBE": 0.91, "rev-vdW-DF2": 0.82, "HSE06": 0.95}, {"member": "bare monoclinic ZrO₂(-111), at 3.0 per nm²", "r²SCAN+rVV10": 0.94, "RPBE": 0.92, "rev-vdW-DF2": 0.84, "HSE06": 0.96}], "agreement": {"margin": 0.03, "all methods": {"on_each_member's_sign": {"agree": 2, "disagree": 0}, "on_each_pair's_order": {"agree": 0, "disagree": 0, "too_close_to_tell": 1}}, "RPBE against r²SCAN+rVV10": {"on_each_member's_sign": {"agree": 2, "disagree": 0}, "on_each_pair's_order": {"agree": 0, "disagree": 0, "too_close_to_tell": 1}, "mean_difference": -0.015, "mean_absolute_difference_as_percent_of_the_mean_size": 1.6, "mean_absolute_difference_in_changes_between_members_as_percent_of_their_mean_size": null}, "rev-vdW-DF2 against r²SCAN+rVV10": {"on_each_member's_sign": {"agree": 2, "disagree": 0}, "on_each_pair's_order": {"agree": 0, "disagree": 0, "too_close_to_tell": 1}, "mean_difference": -0.1, "mean_absolute_difference_as_percent_of_the_mean_size": 10.8, "mean_absolute_difference_in_changes_between_members_as_percent_of_their_mean_size": null}, "HSE06 against r²SCAN+rVV10": {"on_each_member's_sign": {"agree": 2, "disagree": 0}, "on_each_pair's_order": {"agree": 0, "disagree": 0, "too_close_to_tell": 1}, "mean_difference": 0.025, "mean_absolute_difference_as_percent_of_the_mean_size": 2.7, "mean_absolute_difference_in_changes_between_members_as_percent_of_their_mean_size": null}}}]}